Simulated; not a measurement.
{"series": "Pairs of Y on a site of Hf with a defect on a site of O in zircon-type HfSiO4, at the charge -1", "what_changes": "the partner", "about": "These values are gathered from the members' own records, and the series may have further members that aren't given here. A pair of members is compared in the methods that have both. The methods disagree on it if two put it in opposite orders, each by more than any stated margin, and it's otherwise too close to tell if one is within that margin. Signs are counted likewise. A percentage is null where the mean size is within the margin. Agreement between methods doesn't show that they're right.", "quantities": [{"quantity": "the relaxation volume with the Fermi level tied to the valence band's edge, in Å³", "methods_and_checks": ["Plane-wave PAW DFT, from supercells' stresses, with each method on its own lattice. Against measurements, and as a share of their mean size, HSE06 missed the volumes of 12 dopants in Si, Ge, GaAs and diamond by 20% on average, the pressure shifts of 16 levels in Si, Ge, GaAs and InP by 19%, and the traceless dipoles of 6 defects in Si and diamond by 26%, with every clear sign right. Most of those levels' shifts are largely the band's own. No other host was checked, and so no oxide or nitride."], "members": [{"member": "N on a site of O", "note": "In the search this pair lay above its separated parts at every Fermi level, so it isn't bound, and would last only while they can't move.", "HSE06": 11.6, "DD-r²SCAN": 11.6, "r²SCAN": 11.7}, {"member": "a vacancy of O", "HSE06": 4.7, "DD-r²SCAN": 4.7, "r²SCAN": 4.8}], "agreement": {"margin": 0.7, "all methods": {"on_each_member's_sign": {"agree": 2, "disagree": 0}, "on_each_pair's_order": {"agree": 1, "disagree": 0}}, "DD-r²SCAN against HSE06": {"on_each_member's_sign": {"agree": 2, "disagree": 0}, "on_each_pair's_order": {"agree": 1, "disagree": 0}, "mean_difference": 0.0, "mean_absolute_difference_as_percent_of_the_mean_size": 0.0, "mean_absolute_difference_in_changes_between_members_as_percent_of_their_mean_size": 0.0}, "r²SCAN against HSE06": {"on_each_member's_sign": {"agree": 2, "disagree": 0}, "on_each_pair's_order": {"agree": 1, "disagree": 0}, "mean_difference": 0.1, "mean_absolute_difference_as_percent_of_the_mean_size": 1.2, "mean_absolute_difference_in_changes_between_members_as_percent_of_their_mean_size": 0.0}}}]}